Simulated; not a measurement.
{"series": "Selective deposition: Ru(EtCp)₂ [bis(ethylcyclopentadienyl)ruthenium] on a layer of toluidine [p-toluidine] on each surface", "what_changes": "the surface", "about": "These values are gathered from the members' own records, and the series may have further members that aren't given here. A pair of members is compared in the methods that have both. The methods disagree on it if two put it in opposite orders, each by more than any stated margin, and it's otherwise too close to tell if one is within that margin. Signs are counted likewise. A percentage is null where the mean size is within the margin. Agreement between methods doesn't show that they're right.", "quantities": [{"quantity": "the whole precursor's adsorption energy on the full layer, in eV", "methods_and_checks": ["Plane-wave PAW DFT on slabs in the DFT code. Learned potentials proposed the structures, r²SCAN+rVV10 converged them, and any other method is a single point on those. Energies have no zero-point terms. Each member has the fastest of its searched reactions, by transition-state theory at 250 °C and 10 Pa, so the sort can change along the series. A product can fall back until its by-product leaves, or until a further step uses it up, which is assumed to take a second. An H atom that splits off an arriving molecule on a metal is assumed not to return. The layer is one packing in a small periodic cell, on an ideal slab, and a missing molecule repeats in every cell. A real layer has a range of gaps, and boundaries and dirt, and can spread aside to make room. A co-reactant can also change it, as by hydrolysing a silane's remaining ligands. So these numbers don't say whether a real film grows. No barrier in a layer has been checked against a measurement. Forty cases on layers were searched again, from another seed and with twice the effort. In r²SCAN+rVV10, 76 bound states moved by 0.06 eV on average (5% of the binding), and three were lower by 0.2 to 0.9 eV. 126 reactions' tops moved by 0.15 eV (13% of their mean distance from the gas's level): 12 were lower by 0.2 to 1.3 eV, and 14 higher by 0.2 to 1.0. So the fastest rate at 250 °C moved over a hundredfold on 17 of 75 faces. Both searches share their potentials and their rules for sites, and can miss the same path. These are calculated steps on ideal slabs, and no forecast of whether or where a film grows, even where the methods agree. A rule that we built on such steps called 22 of 50 published cases of selective deposition rightly (44%), where always saying “no selectivity” gets 25."], "members": [{"member": "bare Cu(111)", "r²SCAN+rVV10": -0.63, "rev-vdW-DF2": -0.56, "optB88-vdW": -0.82}, {"member": "bare Ru(0001)", "r²SCAN+rVV10": -0.88, "rev-vdW-DF2": -0.75, "optB88-vdW": -1.02}]}, {"quantity": "the energy of the fastest reaction's top on the full layer, from the reactants, in eV"}, {"quantity": "the whole precursor's adsorption energy on the layer with one molecule missing, in eV", "methods_and_checks": ["Plane-wave PAW DFT on slabs in the DFT code. Learned potentials proposed the structures, r²SCAN+rVV10 converged them, and any other method is a single point on those. Energies have no zero-point terms. Each member has the fastest of its searched reactions, by transition-state theory at 250 °C and 10 Pa, so the sort can change along the series. A product can fall back until its by-product leaves, or until a further step uses it up, which is assumed to take a second. An H atom that splits off an arriving molecule on a metal is assumed not to return. The layer is one packing in a small periodic cell, on an ideal slab, and a missing molecule repeats in every cell. A real layer has a range of gaps, and boundaries and dirt, and can spread aside to make room. A co-reactant can also change it, as by hydrolysing a silane's remaining ligands. So these numbers don't say whether a real film grows. No barrier in a layer has been checked against a measurement. Forty cases on layers were searched again, from another seed and with twice the effort. In r²SCAN+rVV10, 76 bound states moved by 0.06 eV on average (5% of the binding), and three were lower by 0.2 to 0.9 eV. 126 reactions' tops moved by 0.15 eV (13% of their mean distance from the gas's level): 12 were lower by 0.2 to 1.3 eV, and 14 higher by 0.2 to 1.0. So the fastest rate at 250 °C moved over a hundredfold on 17 of 75 faces. Both searches share their potentials and their rules for sites, and can miss the same path. These are calculated steps on ideal slabs, and no forecast of whether or where a film grows, even where the methods agree. A rule that we built on such steps called 22 of 50 published cases of selective deposition rightly (44%), where always saying “no selectivity” gets 25."], "members": [{"member": "bare Cu(111)", "r²SCAN+rVV10": -0.82, "rev-vdW-DF2": -0.72, "optB88-vdW": -1.02}, {"member": "bare Ru(0001)", "r²SCAN+rVV10": -2.36, "rev-vdW-DF2": -1.95, "optB88-vdW": -1.93}]}, {"quantity": "the energy of the fastest reaction's top on the layer with one molecule missing, from the reactants, in eV"}]}